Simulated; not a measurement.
{"material": "F-43m ScPdSb(110) on F-43m GaN(110)", "family": "junctions of semiconductors and insulators", "design": {"substrate": "GaN F-43m", "film": "ScPdSb", "fit": 1}, "method": "One abrupt interface between two stoichiometric slabs in vacuum, at 0 K, with the film strained to the substrate. Indices are on the axes of each space group's standard setting. Each crystal was relaxed beforehand in r²SCAN+rVV10 in VASP. The learned potential PET-MAD ranked its faces and endings, and with D3 chose the arrangement, and but for magnetic metals and some other magnets set the film's thinning and inner displacements and each slab's far face, which DFT holds as they are. r²SCAN+rVV10 in our DFT code (PAW, 480 eV, dipole correction) relaxed up to 6 Å on each side of the interface, and the same atoms of each slab alone, for up to three pairs of endings. The values are those of the pair with the highest work of separation less the cost of its two cuts, which is the potential's less what the bare slabs gain in DFT. Band edges are those of the unstrained bulk crystals in HSE06, plus any spin–orbit shift from r²SCAN in VASP, lined up by the atoms' potentials in each slab's middle, and followed to the interface along any field there.", "check_against_measurements": {"summary": "The valence offsets were compared with published measurements on 103 pairs, whatever face was measured, and the conduction offsets on 40, many of them derived from measured gaps. They were 0.91 and 0.93 eV off (root mean square). Half of the valence offsets were within 0.38 eV, but 19 missed by over 1 eV, and the worst by 3.9 eV. Sorted afterwards, those with a face that is said to be made neutral by a partly filled plane, or with a warning of a field, did no better than predicting no change, and those with a gap of over 6 eV were about 1.2 eV off. The work and the dipole are unchecked. About a fifth of the library was added after this comparison: most of its magnets, ordered alloys and semimetals, every crystal of over 24 atoms, and those with Pr, Nd or a noble gas.", "properties": {"valence offset": {"bar": "missed, with a mean error in a change of 0.92 eV, against a bar of 0.35 and 1.76 for predicting no change", "least_change_taken_as_resolved": "0.95 eV"}, "conduction offset": {"bar": "missed, with a mean error in a change of 0.70 eV, against a bar of 0.35 and 1.42 for predicting no change", "least_change_taken_as_resolved": "0.95 eV"}}}, "known_limit": "Our DFT code often warns that a k-mesh, which is shifted off Γ, lacks the crystal's symmetry. For 107 bulk crystals with that warning, the HSE06 gaps were within 0.1 eV of VASP's. Its effect on the slabs is untested.", "warnings": ["Nothing tests how far the two crystals would react in time, or whether this interface could be grown. Other faces, endings or oxygen contents can give very different values."], "substrate": {"formula": "GaN", "space_group": "F-43m", "lattice_lengths_A": [4.497, 4.497, 4.497], "face": "(110)", "cells_in_the_ending": 1, "outer_planes_before_relaxing": "GaN, GaN at 1.6 Å", "on_the_relaxed_bare_face": "each element's outermost atom lies at a depth of 0.0 Å for N and 0.2 Å for Ga", "hse06_gap_eV": 3.0, "r2scan_rvv10_gap_without_spin_orbit_coupling_eV": 2.14, "spin_orbit_coupling_included": true, "bare_ionisation_energy_eV": 6.66, "bare_electron_affinity_eV": 3.66}, "film": {"formula": "ScPdSb", "space_group": "F-43m", "lattice_lengths_A": [6.328, 6.328, 6.328], "face": "(110)", "cells_in_the_ending": 1, "outer_planes_before_relaxing": "ScPdSb, ScPdSb at 2.2 Å", "on_the_relaxed_bare_face": "each element's outermost atom lies at a depth of 0.0 Å for Sb, 0.3 Å for Sc and 0.3 Å for Pd", "note": "The lattice lengths are the unstrained crystal's, and the bare levels the strained film's.", "hse06_gap_eV": 0.4, "r2scan_rvv10_gap_without_spin_orbit_coupling_eV": 0.33, "spin_orbit_coupling_included": true, "bare_ionisation_energy_eV": 4.0, "bare_electron_affinity_eV": 3.6}, "fit": "1 cell of ScPdSb(110) on 2 of GaN(110), with [1-10] along [001], in 28.6 Å² and 78 atoms; the film is strained by +0.5% and +0.5% in the plane and −0.3% along its normal", "values": {"valence_offset_eV": 2.2, "conduction_offset_eV": -0.4, "work_of_separation_J_per_m2": 1.7, "shortest_distance_across_A": 2.07, "interface_dipole_eV": -0.46, "alignment": "straddling (type I), with the lower conduction edge in ScPdSb and the higher valence edge in ScPdSb"}, "standard_errors": {}, "definitions": {"valence_offset_eV": "The film's valence edge less the substrate's.", "conduction_offset_eV": "The film's conduction edge less the substrate's.", "work_of_separation_J_per_m2": "The energy to part the interface into two relaxed slabs, with the film still strained.", "shortest_distance_across_A": "The shortest distance between an atom of the substrate and one of the film.", "interface_dipole_eV": "How far joining raises the film's levels against the substrate's, from where a common vacuum level puts them."}, "search": ["the learned potential PET-MAD, with D3's dispersion, relaxed 32 placings, and has a work of separation of 1.89 J/m² for this one", "GaN ends, before relaxing and in one cell of its face, in GaN, GaN at 1.6 Å", "ScPdSb ends, before relaxing and in one cell of its face, in ScPdSb, ScPdSb at 2.2 Å"], "other_endings": [], "bonding": "shortest distance across 2.07 Å (Sc–N, the film's atom first); contacts within 1.17 times their covalent radii and 0.7 Å of both atoms' shortest: Sc–N 3.5 per nm² at 2.07 Å, Sb–N 3.5 per nm² at 2.18 Å, Pd–Ga 3.5 per nm² at 2.43 Å", "structure": {"cell_A": [[0.0, 4.497, 0.0], [-6.359, 0.0, 0.0], [0.0, 0.0, 53.76]], "symbols": "Ga N Ga N Ga N Ga N Ga N Ga N Ga N Ga N Ga N Ga N Ga N Ga N Ga N Ga N Ga N Ga N Ga N Ga N Ga N Ga N Ga N Ga N Ga N Ga N Sc Pd Sb Sc Pd Sb Sc Pd Sb Sc Pd Sb Sc Pd Sb Sc Pd Sb Sc Pd Sb Sc Pd Sb Sc Pd Sb Sc Pd Sb", "substrate_atoms": 48, "positions_from_the_learned_potential_A": [[-1.59, 2.47, 7.22], [-6.36, 3.36, 6.99], [-3.18, 0.02, 8.55], [-1.59, 1.12, 8.59], [-1.59, 2.26, 10.2], [-3.18, 3.38, 10.17], [-3.18, 0.0, 11.77], [-1.59, 1.12, 11.77], [-1.59, 2.25, 13.36], [-3.18, 3.37, 13.36], [-0.0, 0.0, 14.95], [-1.59, 1.12, 14.95], [-1.59, 2.25, 16.54], [-0.0, 3.37, 16.54], [-3.18, 0.0, 18.13], [-1.59, 1.12, 18.13], [-1.59, 2.25, 19.7], [-3.18, 3.37, 19.72], [-3.19, 0.01, 21.28], [-1.59, 1.12, 21.29], [-1.6, 2.26, 22.83], [-3.19, 3.37, 22.87], [-3.16, 4.42, 24.47], [-1.62, 1.12, 24.41], [-4.77, 2.47, 7.22], [-3.18, 3.36, 6.99], [-6.36, 0.02, 8.55], [-4.77, 1.12, 8.59], [-4.77, 2.26, 10.2], [-6.36, 3.38, 10.17], [0.0, 0.0, 11.77], [-4.77, 1.12, 11.77], [-4.77, 2.25, 13.36], [0.0, 3.37, 13.36], [-3.18, 0.0, 14.95], [-4.77, 1.12, 14.95], [-4.77, 2.25, 16.54], [-3.18, 3.37, 16.54], [0.0, 0.0, 18.13], [-4.77, 1.12, 18.13], [-4.77, 2.25, 19.7], [-6.36, 3.37, 19.72], [-6.36, 0.0, 21.28], [-4.77, 1.13, 21.31], [-4.76, 2.24, 22.89], [-0.0, 3.37, 22.9], [-0.01, 0.02, 24.44], [-4.73, 1.12, 24.49], [-1.57, 4.43, 46.49], [-3.17, 2.18, 46.5], [-4.78, 4.42, 46.77], [-4.71, 2.17, 44.43], [-6.29, 4.42, 44.36], [-1.5, 2.17, 44.39], [-1.52, 4.42, 42.17], [-3.1, 2.17, 42.17], [-4.69, 4.42, 42.16], [-4.7, 2.17, 39.94], [-6.28, 4.42, 39.94], [-1.51, 2.17, 39.93], [-1.52, 4.42, 37.71], [-3.1, 2.17, 37.71], [-4.69, 4.42, 37.7], [-4.7, 2.17, 35.48], [-6.28, 4.42, 35.48], [-1.51, 2.17, 35.47], [-1.52, 4.42, 33.24], [-3.1, 2.17, 33.24], [-4.69, 4.42, 33.24], [-4.69, 2.17, 31.02], [-6.29, 4.43, 31.05], [-1.51, 2.18, 31.01], [-1.56, 4.43, 28.88], [-3.09, 2.12, 28.75], [-4.67, 4.36, 28.86], [-4.82, 1.81, 26.45], [-6.29, 3.93, 26.83], [-1.89, 2.36, 26.2]], "relaxed_positions_A": [[-1.59, 2.47, 7.22], [-6.36, 3.36, 6.99], [-3.18, 0.02, 8.55], [-1.59, 1.12, 8.59], [-1.59, 2.26, 10.2], [-3.18, 3.38, 10.17], [-3.18, 0.0, 11.77], [-1.59, 1.12, 11.77], [-1.59, 2.25, 13.36], [-3.18, 3.37, 13.36], [0.0, 0.0, 14.95], [-1.59, 1.12, 14.95], [-1.59, 2.25, 16.54], [0.0, 3.37, 16.54], [-3.18, 0.0, 18.13], [-1.59, 1.12, 18.13], [-1.58, 2.26, 19.71], [-3.17, 3.38, 19.71], [-3.17, 0.02, 21.28], [-1.57, 1.13, 21.3], [-1.57, 2.27, 22.87], [-3.16, 3.38, 22.85], [-3.15, 4.44, 24.46], [-1.6, 1.14, 24.46], [-4.77, 2.47, 7.22], [-3.18, 3.36, 6.99], [-6.36, 0.02, 8.55], [-4.77, 1.12, 8.59], [-4.77, 2.26, 10.2], [-6.36, 3.38, 10.17], [0.0, 0.0, 11.77], [-4.77, 1.12, 11.77], [-4.77, 2.25, 13.36], [0.0, 3.37, 13.36], [-3.18, 0.0, 14.95], [-4.77, 1.12, 14.95], [-4.77, 2.25, 16.54], [-3.18, 3.37, 16.54], [0.0, 0.0, 18.13], [-4.77, 1.12, 18.13], [-4.76, 2.26, 19.71], [-6.35, 3.38, 19.71], [-6.34, 0.01, 21.3], [-4.76, 1.14, 21.3], [-4.75, 2.26, 22.9], [0.01, 3.39, 22.89], [0.04, -0.03, 24.52], [-4.7, 1.14, 24.46], [-1.62, 4.11, 46.55], [-3.22, 1.86, 46.57], [-4.82, 4.11, 46.83], [-4.75, 1.86, 44.49], [-6.33, 4.11, 44.43], [-1.54, 1.86, 44.46], [-1.56, 4.11, 42.23], [-3.15, 1.86, 42.23], [-4.73, 4.11, 42.23], [-4.74, 1.86, 40.0], [-6.33, 4.11, 40.0], [-1.55, 1.86, 40.0], [-1.56, 4.11, 37.77], [-3.15, 1.86, 37.77], [-4.73, 4.11, 37.77], [-4.74, 1.86, 35.54], [-6.33, 4.11, 35.54], [-1.55, 1.86, 35.54], [-1.56, 4.11, 33.31], [-3.15, 1.86, 33.31], [-4.73, 4.11, 33.31], [-4.73, 1.85, 31.05], [-6.34, 4.1, 31.12], [-1.56, 1.85, 31.06], [-1.61, 4.07, 28.95], [-3.17, 1.81, 28.79], [-4.75, 4.08, 28.88], [-4.96, 1.69, 26.43], [-6.39, 3.79, 26.86], [-2.09, 2.36, 26.2]], "largest_force_eV_per_A": 0.028}, "run_times": ["structure search with the learned potential PET-MAD and D3 (78 atoms): 125 s on 16 vCPUs (AMD EPYC).", "r²SCAN+rVV10 potentials and edges of a bulk crystal in our DFT code, 2 runs (2 to 3 atoms): 6 to 10 s each on 16 vCPUs (AMD EPYC, Intel Xeon).", "HSE06 band edges of a bulk crystal in our DFT code, 2 runs (2 to 3 atoms): 4 to 9 s each on 16 vCPUs (AMD EPYC).", "r²SCAN+rVV10 relaxation of a slab in our DFT code, 3 runs (30 to 78 atoms): 28 to 346 s each on 16 vCPUs (AMD EPYC).", "r²SCAN+rVV10 single point of a slab in our DFT code, 3 runs (30 to 78 atoms): 18 to 99 s each on 16 vCPUs (AMD EPYC)."]}